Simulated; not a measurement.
{"property": "wetting of a surface by a metal: the energies of its first pseudomorphic layers", "metal": "Pd", "substrate": "Mo(100)", "series": ["Whole layers on Mo(100), by the metal", "Whole layers of Pd, by the substrate"], "slab": "The slab was cut from the bulk crystal, and its lowest 2 atoms are held. Its cell has 10 atoms.", "method": "Plane-wave PAW DFT, with a dipole correction, a 15×15 k-mesh and 0.15 eV of Gaussian smearing, from which the energies are extrapolated to none. r²SCAN+rVV10 (cutoff 450 eV) chose the structures. PBEsol (420 eV), rev-vdW-DF2 (420 eV) and RPBE (420 eV) relaxed those again wherever they give a value, with no wider search. Each of these has its own lattice constant. In the DFT code each final energy had a search for lower electronic states with collinear spins, which doesn't try every magnetic order. There is no spin–orbit, zero-point or thermal term, and no vibrations were calculated. The free atom is in each method's lowest state, which needn't be the real atom's.", "search": "Each layer has one atom in the face's smallest cell. It was relaxed from each deep hollow of the best stack so far. The stacks of two and three were also built whole on the clean slab, with each layer in either of its two deepest places, and relaxed. Each method then relaxed the best again from a shifted start with no symmetry, while the other places may be saddles. The buried layer began as the first, with its atom and the substrate's top one swapped. The face's smallest cell allows nothing with a longer period, such as a slightly denser or looser layer, a dislocation, a ripple, or an alloy or antiferromagnetic order within a layer, any of which could lie lower. The clean face is unreconstructed too, which favours wetting where the real one reconstructs.", "definitions": "A layer's energy is the best stack's with it less the best without it, for each atom, over the unstrained bulk metal. If the first is negative, a whole layer is lower than large islands on this bare surface, so the metal wets it in equilibrium. If it's positive, this pseudomorphic layer alone doesn't wet.", "known_errors": "This method missed our own mark against measurements. In r²SCAN+rVV10 the first layer's sign gave the observed growth in 29 of 35 pairs, and wrongly said 'wets' in 1 and 'does not wet' in 5, while guessing that metals alone are wetted gets 29. Most of the latter misses are cobalt's. Real growth needn't be in equilibrium, and no nitride or carbide was among those pairs. On twelve of their own faces, metals' layers, which should be zero, were within 0.04 eV of it (about 1% of their cohesive energies). The smallest cell can hold a layer that isn't stable. ", "doubts": ["Bulk Pd is magnetic in r²SCAN+rVV10 and RPBE, which the real metal isn't.", "Some of these results are doubtful; see the notes after them."], "layers'_energies_over_the_bulk_metal_eV": {"layer 1": {"r²SCAN+rVV10": -0.79, "PBEsol": -0.81, "rev-vdW-DF2": -0.83, "RPBE": -0.88}, "layer 2": {"r²SCAN+rVV10": -0.16, "PBEsol": -0.14, "rev-vdW-DF2": -0.13, "RPBE": -0.13}, "layer 3": {"r²SCAN+rVV10": 0.21, "PBEsol": 0.21, "rev-vdW-DF2": 0.19, "RPBE": 0.18}}, "agreement_on_the_sign": {"layer 1": "all 4 methods agree", "layer 2": "all 4 methods agree", "layer 3": "all 4 methods agree"}, "first_layer's_change_of_the_surface_energy_J_per_m2": {"r²SCAN+rVV10": -1.29, "PBEsol": -1.32, "rev-vdW-DF2": -1.33, "RPBE": -1.39}, "first_layer's_binding_against_free_atoms_eV": {"r²SCAN+rVV10": 5.23, "PBEsol": 5.25, "rev-vdW-DF2": 4.85, "RPBE": 3.97}, "first_layer_buried_under_the_substrate's_top_layer_over_lying_on_it_eV": {"r²SCAN+rVV10": 1.97, "PBEsol": 1.82, "rev-vdW-DF2": 1.83, "RPBE": 1.95}, "free_atom's_unpaired_electrons": {"r²SCAN+rVV10": 0.0, "PBEsol": 0.0, "rev-vdW-DF2": 0.0, "RPBE": 0.0}, "bulk_metal_cohesive_energy_eV": {"r²SCAN+rVV10": 4.44, "PBEsol": 4.44, "rev-vdW-DF2": 4.02, "RPBE": 3.09}, "in_r²SCAN+rVV10": {"surface_cell_ang": [[3.143, 0.0], [0.0, 3.143]], "bulk_metal": "fcc, with a = 3.890 Å", "principal_strains_of_the_layers_percent": {"against its own fcc (100)": [14.3, 14.3], "against bcc (100) at the same volume per atom": [1.8, 1.8]}, "clean_slab": {"work_function_eV": 3.92}, "with 1 layer": {"neighbours_beneath_from_the_first_layer_up": ["4 Mo at 2.72 Å and 1 Mo at 3.01 Å, and straight above Mo at a depth of 3.01 Å"], "bader_charges_from_the_first_layer_up_e": [-0.49], "Hirshfeld_moments_from_the_first_layer_up_muB": [0.01], "top_layer's_d_band_centre_within_-10_to_8_eV_of_the_Fermi_level_eV": -2.47, "work_function_eV": 4.89, "atoms_ang": ["Mo 0.000 0.000 2.000", "Mo 1.572 1.572 3.572", "Mo 0.000 0.000 5.128", "Mo 1.572 1.572 6.702", "Mo 0.000 0.000 8.283", "Mo 1.572 1.572 9.839", "Mo 0.000 0.000 11.426", "Mo 1.572 1.572 12.982", "Mo 0.001 0.001 14.578", "Mo 1.572 1.572 16.024", "Pd 3.144 3.144 17.591"]}, "with 2 layers": {"neighbours_beneath_from_the_first_layer_up": ["4 Mo at 2.63 Å and 1 Mo at 2.93 Å, and straight above Mo at a depth of 2.93 Å", "4 Pd at 2.68 Å and 1 Mo at 2.91 Å, and straight above Mo at a depth of 2.91 Å"], "bader_charges_from_the_first_layer_up_e": [-0.42, -0.16], "Hirshfeld_moments_from_the_first_layer_up_muB": [0.02, 0.01], "top_layer's_d_band_centre_within_-10_to_8_eV_of_the_Fermi_level_eV": -1.73, "work_function_eV": 4.59, "atoms_ang": ["Mo 0.000 0.000 2.000", "Mo 1.572 1.572 3.572", "Mo 0.000 0.000 5.122", "Mo 1.571 1.571 6.705", "Mo -0.001 -0.001 8.274", "Mo 1.570 1.570 9.848", "Mo -0.002 -0.002 11.412", "Mo 1.570 1.570 13.001", "Mo -0.002 -0.002 14.565", "Mo 1.569 1.569 16.088", "Pd 3.141 3.141 17.495", "Pd 4.712 4.712 19.000"]}, "with 3 layers": {"neighbours_beneath_from_the_first_layer_up": ["4 Mo at 2.66 Å and 1 Mo at 2.95 Å, and straight above Mo at a depth of 2.95 Å", "4 Pd at 2.69 Å and 1 Mo at 2.97 Å, and straight above Mo at a depth of 2.97 Å", "4 Pd at 2.67 Å and 1 Pd at 2.99 Å, and straight above Pd at a depth of 2.99 Å"], "bader_charges_from_the_first_layer_up_e": [-0.41, -0.09, -0.05], "Hirshfeld_moments_from_the_first_layer_up_muB": [0.01, 0.01, 0.01], "top_layer's_d_band_centre_within_-10_to_8_eV_of_the_Fermi_level_eV": -1.56, "work_function_eV": 4.78, "atoms_ang": ["Mo 0.000 0.000 2.000", "Mo 1.572 1.572 3.572", "Mo 0.000 0.000 5.125", "Mo 1.573 1.573 6.704", "Mo 0.001 0.001 8.278", "Mo 1.574 1.574 9.844", "Mo 0.002 0.002 11.416", "Mo 1.574 1.574 12.995", "Mo 0.003 0.003 14.572", "Mo 1.575 1.575 16.061", "Pd 3.147 3.147 17.518", "Pd 4.719 4.719 19.031", "Pd 6.290 6.290 20.510"]}, "with the buried layer": {"top_atoms_ang": ["Mo 1.574 1.574 13.010", "Mo 0.002 0.002 14.473", "Pd 1.574 1.574 16.081", "Mo 3.146 3.146 17.389"]}}, "notes_on_the_results": {"doubts": ["The clean slab is magnetic in r²SCAN+rVV10, which may be an artefact, and the energies there include whatever of that magnetism the metal quenches."]}, "run_times": ["r²SCAN+rVV10 relaxation of a bulk metal in the DFT code, 2 runs (1 atoms): 9 s each on 8 vCPUs (AMD EPYC).", "r²SCAN+rVV10 relaxation of a clean slab (10 atoms): 305 s on 16 vCPUs (AMD EPYC).", "r²SCAN+rVV10 relaxation of whole layers, with the search for lower states, in the DFT code, 16 runs (11 to 13 atoms): 274 to 2,387 s each on 8 vCPUs (AMD EPYC, Intel Xeon).", "r²SCAN+rVV10 relaxation of whole layers from a shifted start, with no symmetry, in the DFT code, 8 runs (11 to 13 atoms): 104 to 222 s each on 8 vCPUs (AMD EPYC).", "PBEsol relaxation of a bulk metal in the DFT code, 2 runs (1 atoms): 7 s each on 8 vCPUs (AMD EPYC).", "PBEsol relaxation of a clean slab (10 atoms): 18 s on 16 vCPUs (AMD EPYC).", "PBEsol relaxation of whole layers, with the search for lower states, in the DFT code, 4 runs (11 to 13 atoms): 84 to 177 s each on 8 vCPUs (AMD EPYC).", "PBEsol relaxation of whole layers from a shifted start, with no symmetry, in the DFT code, 4 runs (11 to 13 atoms): 35 to 81 s each on 8 vCPUs (AMD EPYC).", "rev-vdW-DF2 relaxation of a bulk metal in the DFT code, 2 runs (1 atoms): 7 to 9 s each on 8 vCPUs (AMD EPYC).", "rev-vdW-DF2 relaxation of a clean slab (10 atoms): 24 s on 16 vCPUs (AMD EPYC).", "rev-vdW-DF2 relaxation of whole layers, with the search for lower states, in the DFT code, 4 runs (11 to 13 atoms): 94 to 172 s each on 8 vCPUs (AMD EPYC).", "rev-vdW-DF2 relaxation of whole layers from a shifted start, with no symmetry, in the DFT code, 4 runs (11 to 13 atoms): 43 to 90 s each on 8 vCPUs (AMD EPYC).", "RPBE relaxation of a bulk metal in the DFT code, 2 runs (1 atoms): 7 to 12 s each on 8 vCPUs (AMD EPYC).", "RPBE relaxation of a clean slab (10 atoms): 20 s on 16 vCPUs (AMD EPYC).", "RPBE relaxation of whole layers, with the search for lower states, in the DFT code, 4 runs (11 to 13 atoms): 105 to 175 s each on 8 vCPUs (AMD EPYC).", "RPBE relaxation of whole layers from a shifted start, with no symmetry, in the DFT code, 4 runs (11 to 13 atoms): 41 to 77 s each on 8 vCPUs (AMD EPYC).", "r²SCAN+rVV10 single point of a clean slab, with the search for lower states, in the DFT code (10 atoms): 146 s on 16 vCPUs (AMD EPYC).", "r²SCAN+rVV10 states of a free atom in the DFT code (1 atoms): 108 s on 8 vCPUs (AMD EPYC).", "PBEsol single point of a clean slab, with the search for lower states, in the DFT code (10 atoms): 52 s on 16 vCPUs (AMD EPYC).", "PBEsol states of a free atom in the DFT code (1 atoms): 14 s on 8 vCPUs (AMD EPYC).", "rev-vdW-DF2 single point of a clean slab, with the search for lower states, in the DFT code (10 atoms): 54 s on 16 vCPUs (AMD EPYC).", "rev-vdW-DF2 states of a free atom in the DFT code (1 atoms): 28 s on 8 vCPUs (AMD EPYC).", "RPBE single point of a clean slab, with the search for lower states, in the DFT code (10 atoms): 62 s on 16 vCPUs (AMD EPYC).", "RPBE states of a free atom in the DFT code (1 atoms): 18 s on 8 vCPUs (AMD EPYC)."]}